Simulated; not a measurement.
{"material": "Fm-3m ZrN(100) on Pnma NaMgF₃(101)", "family": "metals on semiconductors and insulators", "design": {"substrate": "NaMgF3", "film": "ZrN", "fit": 1}, "method": "One abrupt interface between two stoichiometric slabs in vacuum, at 0 K, with the film strained to the substrate. Each crystal was relaxed beforehand in r²SCAN+rVV10 in VASP. The learned potential PET-MAD ranked its faces and endings, and with D3 chose the arrangement, and but for a ferromagnet set the film's thinning and inner displacements and each slab's far face, which DFT holds as they are. r²SCAN+rVV10 in our DFT code (PAW, 480 eV, dipole correction) relaxed up to 6 Å on each side of the interface, and the same atoms of each slab alone, for up to three pairs of endings. The values are those of the pair with the highest work of separation less what its two cuts cost in the potential. Band edges are those of the unstrained bulk crystals in HSE06, plus any spin–orbit shift from r²SCAN in VASP, lined up by the atoms' potentials in each slab's middle, and followed to the interface along any field there.", "check_against_measurements": {"summary": "The barriers were compared with published measurements on 249 pairs, whatever face was measured and with a pair's two barriers related by its measured gap, and were 0.45 eV off for electrons and 0.53 for holes (root mean square), with the largest misses on wide gaps. Their differences between two substrates under one metal beat predicting none, though for electrons only narrowly without the gaps of over 5 eV, but those between two metals on one substrate didn't: they were 0.44 eV off against 0.38, though 70% of those measured at 0.2 eV or more had the right sign. The works were compared with those of 62 pairs, mostly from liquid drops on ceramics or glass and then raised by 28% (the median by which the solid metals' calculated surface energies exceed their liquids' measured surface tensions), and were 0.76 J/m² too high on average, most of all on nitrides, SiC and diamond, and their differences were worse than predicting none (1.04 against 0.54 J/m²). The dipole is unchecked. Where two metals' barriers were calculated to differ by 0.65 eV or more, the measured difference was typically a third of that, so a ranking of metals is the calculation's, and may not hold in real contacts. The 25 electron barriers that were calculated at 0.6 eV or less, with 1.5 eV or more for holes, were 0.5 eV too low on average. About a fifth of the library was added after this comparison: most of its magnets, ordered alloys and semimetals, every crystal of over 24 atoms, and those with Pr, Nd or a noble gas. Eleven electron barriers with those metals, seven of them Cr's, were then 0.77 eV off, or 0.43 without Cr on BN, which was 2.2 eV too low. Three more were stopped unfinished.", "properties": {"electron barrier": {"bar": "missed, with an error in a change of substrate of 0.63 eV, against a bar of 0.40 and 1.31 for predicting no change", "least_change_taken_as_resolved": "0.65 eV"}, "hole barrier": {"bar": "missed, with an error in a change of substrate of 0.80 eV, against a bar of 0.40 and 1.71 for predicting no change", "least_change_taken_as_resolved": "0.8 eV"}}, "failed": {"a barrier's change between two metals on one substrate": "an error of 0.44 eV, against a bar of 0.40 and 0.38 for predicting no change", "work of separation": "an error in a change of 1.04 J/m², against a bar of 0.45 and 0.54 for predicting no change"}}, "known_limit": "Against measurements of liquid metals on crystals with a gap, this method's works of separation did worse than predicting no change. They are those of ideal, clean faces, and can be many times the measured ones, above all on diamond, SiC and nitrides. Where a line on other endings gives only their values, their warnings weren't printed. Such an ending may have a field, charge in its bands, next to no gap or rearranged atoms, as about half of those in a test of junctions did.", "warnings": ["Nothing tests whether the two crystals would react, or whether this interface could be grown. Other faces, endings or oxygen contents can give very different values."], "substrate": {"formula": "NaMgF3", "space_group": "Pnma", "lattice_lengths_A": [5.442, 7.553, 5.269], "face": "(101)", "cells_in_the_ending": 1, "outer_planes_before_relaxing": "F₄, Mg₄F at 0.5 Å, F₃ at 0.9 Å, Na₂F₄ at 2.3 Å", "hse06_gap_eV": 9.61, "spin_orbit_coupling_included": false, "bare_ionisation_energy_eV": 9.76, "bare_electron_affinity_eV": 0.15}, "film": {"formula": "ZrN", "space_group": "Fm-3m", "lattice_lengths_A": [4.58, 4.58, 4.58], "face": "(100)", "cells_in_the_ending": 1, "outer_planes_before_relaxing": "ZrN, ZrN at 2.3 Å", "bare_work_function_eV": 2.24}, "fit": "5 cells of ZrN(100) on 1 of NaMgF₃(101), with [031] along [010], in 57.2 Å² and 160 atoms; the film is strained by +4.6% and +4.3% in the plane and −1.5% along its normal", "values": {"electron_barrier_eV": 2.02, "hole_barrier_eV": 7.58, "work_of_separation_J_per_m2": 0.94, "shortest_distance_across_A": 2.29, "interface_dipole_eV": 0.06}, "standard_errors": {}, "definitions": {"electron_barrier_eV": "The substrate's conduction edge less the Fermi level.", "hole_barrier_eV": "The Fermi level less the substrate's valence edge.", "work_of_separation_J_per_m2": "The energy to part the interface into two relaxed slabs, with the film still strained.", "shortest_distance_across_A": "The shortest distance between an atom of the substrate and one of the film.", "interface_dipole_eV": "How far joining raises the film's levels against the substrate's, from where a common vacuum level puts them."}, "search": ["the learned potential PET-MAD, with D3's dispersion, relaxed 32 placings of 2 pairs of endings, and has a work of separation of 1.04 J/m² for this one", "NaMgF₃ ends, before relaxing and in one cell of its face, in F₄, Mg₄F at 0.5 Å, F₃ at 0.9 Å, Na₂F₄ at 2.3 Å", "ZrN ends, before relaxing and in one cell of its face, in ZrN, ZrN at 2.3 Å"], "other_endings": ["in the same DFT with NaMgF₃ ending in Na₂F₄, Na₂ at 0.5 Å, F₄ at 1.8 Å, Mg₄F at 2.2 Å, which ranks 0.27 J/m² behind: electron barrier 1.47 eV, hole barrier 8.14 eV, dipole +1.48 eV and work of separation 0.68 J/m²"], "bonding": "shortest distance across 2.29 Å (Zr–F, the film's atom first); contacts within 1.17 times their covalent radii and 0.7 Å of both atoms' shortest: Zr–F 8.7 per nm² at 2.29–2.46 Å, N–Mg 3.5 per nm² at 2.29–2.44 Å, Zr–Mg 1.7 per nm² at 3.04 Å", "structure": {"cell_A": [[7.553, 0.0, 0.0], [0.0, 7.575, 0.0], [0.0, 0.0, 44.8]], "symbols": "Na Na F F F F Na Na F F F F Mg Mg Mg Mg F F F F Na Na F F F F Na Na F F F F Mg Mg Mg Mg F F F F Na Na F F F F Na Na F F F F Mg Mg Mg Mg F F F F Na Na F F F F Na Na F F F F Mg Mg Mg Mg F F F F Na Na F F F F Na Na F F F F Mg Mg Mg Mg F F F F Zr N Zr N Zr N Zr N Zr N Zr N Zr N Zr N Zr N Zr N Zr N Zr N Zr N Zr N Zr N Zr N Zr N Zr N Zr N Zr N Zr N Zr N Zr N Zr N Zr N Zr N Zr N Zr N Zr N Zr N", "substrate_atoms": 100, "positions_from_the_learned_potential_A": [[1.89, 5.06, 6.86], [1.88, 0.77, 6.95], [4.1, 3.56, 6.93], [7.22, 3.55, 6.93], [3.42, 6.7, 6.91], [0.35, 6.7, 6.91], [5.66, 1.81, 7.15], [5.67, 5.25, 7.17], [5.66, 7.38, 8.28], [3.4, 1.41, 8.47], [0.37, 1.41, 8.47], [1.89, 3.78, 8.65], [7.52, 7.08, 8.81], [0.0, 3.31, 8.85], [3.77, 3.31, 8.85], [3.81, 7.09, 8.81], [5.66, 2.84, 9.14], [4.18, 5.21, 9.2], [7.14, 5.2, 9.2], [1.89, 6.85, 9.26], [1.89, 1.3, 10.49], [1.89, 5.01, 10.61], [4.15, 7.51, 10.72], [7.17, 7.51, 10.72], [3.39, 2.99, 10.76], [0.38, 2.99, 10.76], [5.66, 5.51, 10.9], [5.66, 1.62, 11.03], [5.66, 3.65, 12.16], [3.4, 5.31, 12.27], [0.38, 5.31, 12.27], [1.89, 0.11, 12.4], [0.0, 3.42, 12.65], [0.0, 7.21, 12.65], [3.78, 7.21, 12.65], [3.78, 3.42, 12.65], [5.66, 6.73, 12.89], [4.16, 1.53, 13.02], [7.17, 1.53, 13.02], [1.89, 3.19, 13.13], [1.89, 5.21, 14.28], [1.89, 1.32, 14.39], [4.16, 3.85, 14.53], [7.17, 3.85, 14.53], [3.4, 6.9, 14.55], [0.38, 6.9, 14.55], [5.66, 1.85, 14.69], [5.66, 5.54, 14.8], [5.66, 7.56, 15.95], [3.4, 1.65, 16.06], [0.38, 1.65, 16.06], [1.89, 4.02, 16.19], [0.0, 7.33, 16.43], [0.0, 3.54, 16.43], [3.78, 3.54, 16.43], [3.78, 7.33, 16.43], [5.66, 3.06, 16.68], [4.16, 5.44, 16.81], [7.17, 5.44, 16.81], [1.89, 7.1, 16.92], [1.89, 1.55, 18.07], [1.89, 5.23, 18.17], [4.16, 0.19, 18.31], [7.17, 0.19, 18.31], [3.4, 3.23, 18.34], [0.38, 3.23, 18.34], [5.66, 5.76, 18.48], [5.66, 1.87, 18.58], [5.63, 3.93, 19.9], [3.4, 5.53, 19.91], [0.38, 5.56, 19.88], [1.92, 0.35, 19.97], [7.54, 3.67, 20.22], [0.03, 7.47, 20.19], [3.78, 7.43, 20.19], [3.72, 3.62, 20.23], [5.69, 7.03, 20.45], [4.11, 1.74, 20.62], [7.16, 1.79, 20.59], [1.84, 3.42, 20.74], [1.9, 5.41, 21.86], [1.97, 1.55, 21.93], [3.92, 3.98, 22.25], [7.16, 4.26, 22.17], [3.53, 6.95, 22.16], [0.56, 7.19, 22.1], [5.64, 1.95, 22.23], [5.46, 5.65, 22.12], [5.81, 0.09, 23.48], [3.57, 1.66, 23.51], [0.24, 2.02, 23.42], [1.67, 3.89, 24.39], [0.19, 0.18, 23.89], [7.3, 3.87, 24.05], [3.61, 3.43, 24.18], [4.01, 7.38, 24.03], [5.58, 3.0, 24.35], [4.11, 5.37, 24.45], [7.35, 5.91, 24.48], [2.09, 7.54, 24.5], [6.43, 4.33, 37.78], [1.14, 3.57, 37.94], [7.18, 6.6, 35.63], [6.43, 4.33, 35.66], [6.43, 4.33, 33.38], [4.16, 5.08, 33.38], [7.19, 6.6, 31.12], [6.43, 4.33, 31.12], [6.44, 4.3, 28.87], [7.18, 6.58, 28.86], [7.19, 6.48, 26.71], [6.53, 4.29, 26.6], [0.39, 1.3, 37.78], [2.65, 0.54, 37.94], [1.14, 3.57, 35.63], [0.39, 1.3, 35.66], [0.39, 1.3, 33.38], [5.67, 2.05, 33.38], [1.14, 3.57, 31.12], [0.39, 1.3, 31.12], [0.36, 1.28, 28.84], [1.16, 3.57, 28.87], [1.26, 3.61, 26.73], [0.33, 1.23, 26.5], [3.41, 2.81, 37.78], [5.68, 2.05, 37.94], [4.16, 5.08, 35.63], [3.41, 2.81, 35.66], [3.41, 2.81, 33.38], [1.14, 3.57, 33.38], [4.16, 5.08, 31.12], [3.41, 2.81, 31.12], [3.43, 2.8, 28.84], [4.17, 5.09, 28.87], [4.15, 5.18, 26.72], [3.45, 2.9, 26.48], [4.92, 7.36, 37.78], [7.19, 6.6, 37.94], [5.67, 2.05, 35.63], [4.92, 7.36, 35.66], [4.92, 7.36, 33.38], [2.65, 0.54, 33.38], [5.67, 2.05, 31.12], [4.92, 7.36, 31.12], [4.91, 7.39, 28.83], [5.68, 2.06, 28.8], [5.7, 2.08, 26.63], [4.82, 7.4, 26.45], [1.9, 5.84, 37.78], [4.17, 5.08, 37.94], [2.65, 0.54, 35.63], [1.9, 5.84, 35.66], [1.9, 5.84, 33.38], [7.19, 6.6, 33.38], [2.65, 0.54, 31.12], [1.9, 5.84, 31.12], [1.9, 5.85, 28.91], [2.64, 0.54, 28.85], [2.52, 0.49, 26.69], [1.9, 5.82, 26.71]], "relaxed_positions_A": [[1.89, 5.06, 6.86], [1.88, 0.77, 6.95], [4.1, 3.56, 6.93], [7.22, 3.55, 6.93], [3.42, 6.7, 6.91], [0.35, 6.7, 6.91], [5.66, 1.81, 7.15], [5.67, 5.25, 7.17], [5.66, 7.38, 8.28], [3.4, 1.41, 8.47], [0.37, 1.41, 8.47], [1.89, 3.78, 8.65], [7.52, 7.08, 8.81], [0.0, 3.31, 8.85], [3.77, 3.31, 8.85], [3.81, 7.09, 8.81], [5.66, 2.84, 9.14], [4.18, 5.21, 9.2], [7.14, 5.2, 9.2], [1.89, 6.85, 9.26], [1.89, 1.3, 10.49], [1.89, 5.01, 10.61], [4.15, 7.51, 10.72], [7.17, 7.51, 10.72], [3.39, 2.99, 10.76], [0.38, 2.99, 10.76], [5.66, 5.51, 10.9], [5.66, 1.62, 11.03], [5.66, 3.65, 12.16], [3.4, 5.31, 12.27], [0.38, 5.31, 12.27], [1.89, 0.11, 12.4], [0.0, 3.42, 12.65], [0.0, 7.21, 12.65], [3.78, 7.21, 12.65], [3.78, 3.42, 12.65], [5.66, 6.73, 12.89], [4.16, 1.53, 13.02], [7.17, 1.53, 13.02], [1.89, 3.19, 13.13], [1.89, 5.21, 14.28], [1.89, 1.32, 14.39], [4.16, 3.85, 14.53], [7.17, 3.85, 14.53], [3.4, 6.9, 14.55], [0.38, 6.9, 14.55], [5.66, 1.85, 14.69], [5.66, 5.54, 14.8], [5.66, 7.56, 15.95], [3.4, 1.65, 16.06], [0.38, 1.65, 16.06], [1.89, 4.02, 16.19], [0.0, 7.33, 16.43], [0.0, 3.54, 16.43], [3.78, 3.54, 16.43], [3.78, 7.33, 16.43], [5.66, 3.06, 16.68], [4.16, 5.44, 16.81], [7.17, 5.44, 16.81], [1.89, 7.1, 16.92], [1.89, 1.55, 18.07], [1.89, 5.23, 18.17], [4.16, 0.19, 18.31], [7.17, 0.19, 18.31], [3.4, 3.23, 18.34], [0.38, 3.23, 18.34], [5.66, 5.76, 18.48], [5.66, 1.87, 18.58], [5.63, 3.92, 19.84], [3.41, 5.53, 19.85], [0.37, 5.56, 19.84], [1.92, 0.36, 19.95], [7.53, 3.68, 20.25], [0.04, 7.46, 20.22], [3.78, 7.42, 20.22], [3.73, 3.64, 20.25], [5.69, 7.0, 20.45], [4.12, 1.74, 20.59], [7.15, 1.79, 20.57], [1.84, 3.44, 20.75], [1.9, 5.37, 22.11], [1.97, 1.55, 21.95], [3.96, 3.98, 22.22], [7.14, 4.26, 22.17], [3.54, 6.95, 22.15], [0.57, 7.21, 22.11], [5.63, 1.99, 22.24], [5.49, 5.71, 22.23], [5.82, 0.13, 23.45], [3.58, 1.66, 23.47], [0.26, 2.05, 23.4], [1.68, 3.96, 24.29], [0.19, 0.23, 23.94], [7.28, 3.89, 24.08], [3.61, 3.42, 24.19], [4.03, 7.4, 24.06], [5.57, 2.99, 24.3], [4.14, 5.38, 24.39], [7.33, 5.92, 24.41], [2.1, 7.52, 24.44], [6.42, 4.31, 37.71], [1.14, 3.55, 37.87], [7.18, 6.58, 35.56], [6.42, 4.31, 35.6], [6.42, 4.31, 33.31], [4.16, 5.06, 33.31], [7.18, 6.58, 31.06], [6.42, 4.31, 31.06], [6.43, 4.29, 28.83], [7.18, 6.57, 28.81], [7.18, 6.46, 26.66], [6.54, 4.26, 26.53], [0.38, 1.28, 37.71], [2.65, 0.52, 37.87], [1.13, 3.55, 35.56], [0.38, 1.28, 35.6], [0.38, 1.28, 33.31], [5.67, 2.03, 33.31], [1.14, 3.55, 31.06], [0.38, 1.28, 31.06], [0.35, 1.27, 28.8], [1.14, 3.56, 28.81], [1.27, 3.62, 26.68], [0.31, 1.19, 26.42], [3.4, 2.79, 37.71], [5.67, 2.03, 37.87], [4.16, 5.06, 35.56], [3.4, 2.79, 35.6], [3.4, 2.79, 33.31], [1.14, 3.55, 33.31], [4.16, 5.06, 31.06], [3.4, 2.79, 31.06], [3.41, 2.78, 28.81], [4.16, 5.07, 28.82], [4.15, 5.18, 26.68], [3.45, 2.91, 26.42], [4.91, 7.34, 37.71], [7.18, 6.58, 37.87], [5.67, 2.03, 35.56], [4.91, 7.34, 35.6], [4.91, 7.34, 33.31], [2.65, 0.52, 33.31], [5.67, 2.03, 31.06], [4.91, 7.34, 31.06], [4.91, 7.37, 28.8], [5.67, 2.04, 28.73], [5.68, 2.06, 26.58], [4.79, 7.4, 26.39], [1.89, 5.82, 37.71], [4.16, 5.06, 37.87], [2.65, 0.52, 35.56], [1.89, 5.82, 35.6], [1.89, 5.82, 33.31], [7.18, 6.58, 33.31], [2.65, 0.52, 31.06], [1.89, 5.82, 31.06], [1.9, 5.84, 28.88], [2.63, 0.52, 28.8], [2.5, 0.46, 26.65], [1.89, 5.81, 26.66]], "largest_force_eV_per_A": 0.023}, "run_times": ["structure search with the learned potential PET-MAD and D3 (160 atoms): 314 s on 16 vCPUs (AMD EPYC).", "r²SCAN+rVV10 potentials and edges of a bulk crystal in our DFT code (20 atoms): 5 s on 16 vCPUs (AMD EPYC).", "HSE06 band edges of a bulk crystal in our DFT code (20 atoms): 13 s on 16 vCPUs (AMD EPYC).", "r²SCAN+rVV10 relaxation of a slab in our DFT code (160 atoms): 935 s on 16 vCPUs (AMD EPYC).", "r²SCAN+rVV10 single point of a slab in our DFT code, 5 runs (60 to 160 atoms): 26 to 263 s each on 16 vCPUs (AMD EPYC, Intel Xeon).", "r²SCAN+rVV10 relaxation of a slab in our DFT code, 4 runs (60 to 160 atoms): 22 to 263 s each on 16 vCPUs (AMD EPYC)."]}